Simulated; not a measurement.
{"formula": "Li5BSe4", "space_group": "Pmmn", "property": "effective masses", "method": {"name": "r²SCAN without spin–orbit coupling or phonons, as the bare bands' conductivity masses, averaged over each edge's carriers at 300 K", "program": "The DFT code and BoltzTraP2 26.3.1", "known_error": "In our tests against HSE06 with spin–orbit coupling, r²SCAN's mean masses were 8% off for the electrons of 12 semiconductors and 13% off for the holes of nine, which were mostly too light."}, "notes": ["A carrier's mass is the harmonic mean over directions.", "The distance to the next band is the least at one k-point, among the states within 0.1 eV of the edge.", "Coordinates of k are in the reciprocal axes of the conventional cell.", "The remaining notes are on the crystal's structure and ground state.", "The gap in r²SCAN is typically 20 to 30% too narrow, by our tests."], "values": {"electron_mass_mₑ": 0.72, "electron_masses_by_direction_mₑ": {"along a": 0.55, "along b": 0.6, "along c": 1.4}, "electron_density_of_states_mass_mₑ": 1.1, "effective_density_of_conduction_states_at_300_K_per_cm3": 3e+19, "conduction_bottom_at": "near k = (0, 0, 0.18)", "distance_to_the_next_conduction_band_eV": 0.25, "hole_mass_mₑ": 1.3, "hole_masses_by_direction_mₑ": {"along a": 0.52, "along b": 4.6, "along c": 5.0}, "hole_density_of_states_mass_mₑ": 3.8, "effective_density_of_valence_states_at_300_K_per_cm3": 1.9e+20, "valence_top_at": "Γ", "distance_to_the_next_valence_band_eV": 0.0}, "structure": {"origin_choice": 2, "cell": {"a": 7.83, "b": 8.119, "c": 5.981}, "sites": [["Li", "2a", 0.25, 0.25, 0.1718], ["Li", "8g", 0.0124, 0.5439, 0.2565], ["B", "2b", 0.25, 0.75, 0.7702], ["Se", "4e", 0.25, -0.0359, 0.9684], ["Se", "4f", -0.0243, 0.25, 0.4198]], "relaxed_in": "r²SCAN", "starting_structure": "a guess, made by putting other elements into a known structure and scaling its cell"}, "ground_state": {"method": "r²SCAN", "program": "dft", "energy_above_hull_meV_per_atom": 58, "magnetic_order": "none"}, "run_times": {"this_property": ["r²SCAN single point with band energies, 5 runs (20 atoms, 24 k-points): from 8 s (bands at 36 k-points) to 69 s (bands at 320 k-points) on 16 vCPUs, summing to 2.4 min.", "r²SCAN single point with band energies (20 atoms, 24 k-points, bands at 1 k-point): 10 s on 4 vCPUs (Intel Xeon).", "BoltzTraP2, band interpolation and Boltzmann transport (20 atoms, 8 bands, 400 irreducible k-points): 4 s on 4 vCPUs (AMD EPYC).", "Together these used 40 vCPU-minutes."]}}